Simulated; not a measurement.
{"formula": "Y5RuBi2", "space_group": "Pnma", "property": "Bader charges", "method": {"name": "r²SCAN+rVV10, with Bader's analysis of the density", "program": "our DFT code", "known_error": "In our tests on over 100 crystals, our DFT code's and VASP's mean charges of an element differed by 0.01 e in the median, and by about 0.3 e at most, in perchlorates, where our DFT code's match a calculation with all the electrons."}, "notes": ["Sites are numbered by element in the order of the structure's list, and are given only where an element's atoms differ by 0.05 e or more.", "A Bader charge is not an oxidation state: in a salt it's usually smaller, and in an alloy it also counts how the atoms share the space.", "Our own script averages the atoms' charges, and gives any maximum of the density on a bond between two like atoms of a non-metal or metalloid to those atoms.", "The values leave out spin–orbit coupling."], "caution": "Some of these results are doubtful; see the notes after them.", "structure": {"cell": {"a": 12.386, "b": 8.957, "c": 7.981}, "sites": [["Y", "4c", 0.003, 0.25, 0.0519], ["Y", "4c", 0.1912, 0.25, 0.6227], ["Y", "4c", 0.294, 0.25, 0.157], ["Y", "8d", 0.0661, 0.5394, 0.324], ["Ru", "4c", 0.0099, 0.25, 0.4284], ["Bi", "8d", 0.1722, 0.0076, 0.9315]], "relaxed_in": "r²SCAN+rVV10", "starting_structure": "a guess, made by putting other elements into another crystal's structure, and relaxing or resizing it with learned potentials"}, "values": {"mean_charges_e": null}, "ground_state": {"method": "r²SCAN+rVV10", "program": "our DFT code", "energy_above_hull_meV_per_atom": 0, "magnetic_order": "ferromagnetic", "kind_of_order_is_decided_in_this_method": false}, "notes_on_the_results": {"notes": ["A run for this analysis departs from the ground state's: a moment differs by 0.22 μB. So one of the two isn't converged, or they are in different states. For that reason its figures, which follow, don't count as the crystal's values.", "Bader charges, in e, as each element's mean: Y +1.39, Ru −3.01 and Bi −1.96.", "Where an element's atoms differ, their charges by site are: Y1 +1.31, Y2 +1.48, Y3 +1.52 and Y4 +1.31.", "The atoms' regions have mean volumes, in Å³, of: Y 19.2, Ru 39.2 and Bi 43.1.", "The remaining notes are on the crystal's structure and ground state.", "The magnetic order is undecided, since the lowest states are too close to rank with confidence. DFT often gives a metal weak moments that the real one lacks, so this one's may not be real.", "The moments vanish in a run with spin–orbit coupling, so the magnetic order that is given may exist only without it."]}, "run_times": {"this_property": ["Our DFT code, r²SCAN+rVV10 single point with Bader charges, 2 runs (32 atoms, 96 k-points, spin-polarised): 9.5 to 14 min each on 16 vCPUs (Intel Xeon)."]}}